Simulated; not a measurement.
{"material": "C2/c Ta₂O₅(100) on R-3c LaAlO₃(0001)", "family": "junctions of semiconductors and insulators", "design": {"substrate": "LaAlO3", "film": "Ta2O5", "fit": 1}, "method": "One abrupt interface between two stoichiometric slabs in vacuum, at 0 K, with the film strained to the substrate. Indices are on the axes of each space group's standard setting. Each crystal was relaxed beforehand in r²SCAN+rVV10 in VASP. The learned potential PET-MAD ranked its faces and endings, and with D3 chose the arrangement, and but for magnetic metals and some other magnets set the film's thinning and inner displacements and each slab's far face, which DFT holds as they are. r²SCAN+rVV10 in our DFT code (PAW, 480 eV, dipole correction) relaxed up to 6 Å on each side of the interface, and the same atoms of each slab alone, for up to three pairs of endings. The values are those of the pair with the highest work of separation less the cost of its two cuts, which is the potential's less what the bare slabs gain in DFT. Band edges are those of the unstrained bulk crystals in HSE06, plus any spin–orbit shift from r²SCAN in VASP, lined up by the atoms' potentials in each slab's middle, and followed to the interface along any field there.", "check_against_measurements": {"summary": "The valence offsets were compared with published measurements on 103 pairs, whatever face was measured, and the conduction offsets on 40, many of them derived from measured gaps. They were 0.91 and 0.93 eV off (root mean square). Half of the valence offsets were within 0.38 eV, but 19 missed by over 1 eV, and the worst by 3.9 eV. Sorted afterwards, those with a face that is said to be made neutral by a partly filled plane, or with a warning of a field, did no better than predicting no change, and those with a gap of over 6 eV were about 1.2 eV off. The work and the dipole are unchecked. About a fifth of the library was added after this comparison: most of its magnets, ordered alloys and semimetals, every crystal of over 24 atoms, and those with Pr, Nd or a noble gas.", "properties": {"valence offset": {"bar": "missed, with a mean error in a change of 0.92 eV, against a bar of 0.35 and 1.76 for predicting no change", "least_change_taken_as_resolved": "0.95 eV"}, "conduction offset": {"bar": "missed, with a mean error in a change of 0.70 eV, against a bar of 0.35 and 1.42 for predicting no change", "least_change_taken_as_resolved": "0.95 eV"}}}, "known_limit": "Our DFT code often warns that a k-mesh, which is shifted off Γ, lacks the crystal's symmetry. For 107 bulk crystals with that warning, the HSE06 gaps were within 0.1 eV of VASP's. Its effect on the slabs is untested.", "warnings": ["This is the B form of Ta₂O₅, which is made under pressure, and not the form of usual films.", "Nothing tests how far the two crystals would react in time, or whether this interface could be grown. Other faces, endings or oxygen contents can give very different values."], "caution": "Some of these results are doubtful; see the notes after them.", "substrate": {"formula": "LaAlO3", "space_group": "R-3c", "lattice_lengths_A": [5.35, 5.35, 13.066], "face": "(0001)", "cells_in_the_ending": 2, "outer_planes_before_relaxing": "LaO₃, Al₂ at 1.1 Å, La₂O₆ at 2.2 Å", "on_the_relaxed_bare_face": "each element's outermost atom lies at a depth of 0.0 Å for O, 0.2 Å for La and 1.4 Å for Al", "hse06_gap_eV": 5.24, "r2scan_rvv10_gap_without_spin_orbit_coupling_eV": 4.34, "spin_orbit_coupling_included": true, "bare_ionisation_energy_eV": 7.07, "bare_electron_affinity_eV": 1.82}, "film": {"formula": "Ta2O5", "space_group": "C2/c", "lattice_lengths_A": [12.798, 4.838, 5.511], "face": "(100)", "cells_in_the_ending": 1, "outer_planes_before_relaxing": "O₂, Ta₂ at 0.8 Å, O₂ at 1.2 Å, O₂ at 2.5 Å", "on_the_relaxed_bare_face": "each element's outermost atom lies at a depth of 0.0 Å for O and 0.9 Å for Ta", "note": "The lattice lengths are the unstrained crystal's, and the bare levels the strained film's.", "hse06_gap_eV": 4.69, "r2scan_rvv10_gap_without_spin_orbit_coupling_eV": 3.68, "spin_orbit_coupling_included": true, "bare_ionisation_energy_eV": 8.94, "bare_electron_affinity_eV": 4.25}, "fit": "2 cells of Ta₂O₅(100) on 2 of LaAlO₃(0001), with [001] along [2-1-10], in 49.6 Å² and 174 atoms; the film is strained by −2.9% and −4.2% in the plane and +2.8% along its normal", "values": {"valence_offset_eV": 0.97, "conduction_offset_eV": 0.41, "work_of_separation_J_per_m2": 1.51, "shortest_distance_across_A": 2.08, "interface_dipole_eV": 2.83, "alignment": "staggered (type II), with the lower conduction edge in LaAlO₃ and the higher valence edge in Ta₂O₅"}, "standard_errors": {}, "definitions": {"valence_offset_eV": "The film's valence edge less the substrate's.", "conduction_offset_eV": "The film's conduction edge less the substrate's.", "work_of_separation_J_per_m2": "The energy to part the interface into two relaxed slabs, with the film still strained.", "shortest_distance_across_A": "The shortest distance between an atom of the substrate and one of the film.", "interface_dipole_eV": "How far joining raises the film's levels against the substrate's, from where a common vacuum level puts them."}, "search": ["the learned potential PET-MAD, with D3's dispersion, relaxed 32 placings, and has a work of separation of 1.54 J/m² for this one", "LaAlO₃(0001) is made neutral by a partly filled outer plane, and ends, before relaxing and in 2 cells of its face, in LaO₃, Al₂ at 1.1 Å, La₂O₆ at 2.2 Å", "Ta₂O₅ ends, before relaxing and in one cell of its face, in O₂, Ta₂ at 0.8 Å, O₂ at 1.2 Å, O₂ at 2.5 Å"], "other_endings": [], "bonding": "shortest distance across 2.08 Å (Ta–O, the film's atom first); contacts within 1.17 times their covalent radii and 0.7 Å of both atoms' shortest: Ta–O 6.1 per nm² at 2.08–2.26 Å, O–La 8.1 per nm² at 2.35–3.17 Å", "structure": {"cell_A": [[-2.675, 4.633, 0.0], [-8.024, -4.633, 0.0], [0.0, 0.0, 53.76]], "symbols": "La O O O Al Al La O O O La O O O Al Al La O O O La O O O Al Al La O O O La O O O Al Al La O O O La O O O Al Al La O O O La O O O Al Al La O O O La O O O Al Al La O O O La O O O Al Al La O O O La O O O Al Al O O La O O O Ta Ta O O O O O O Ta Ta O O O O Ta Ta O O O O O O Ta Ta O O O O Ta Ta O O O O O O Ta Ta O O O O Ta Ta O O O O O O Ta Ta O O O O Ta Ta O O O O O O Ta Ta O O O O Ta Ta O O O O O O Ta Ta O O", "substrate_atoms": 90, "positions_from_the_learned_potential_A": [[-5.33, -2.93, 7.55], [-9.3, -0.27, 7.85], [-6.59, -0.94, 7.71], [-5.95, 2.6, 7.29], [-5.38, 3.04, 8.83], [-8.06, -1.29, 8.73], [-10.66, -0.0, 9.71], [-4.15, -2.18, 9.75], [-6.78, -2.53, 9.69], [-7.77, -0.01, 9.96], [-5.39, -0.01, 9.79], [-9.33, -2.22, 9.71], [-4.11, 2.17, 9.68], [-2.52, -0.04, 9.63], [-5.38, -3.07, 10.87], [-2.65, 1.53, 10.68], [-2.63, -1.51, 11.96], [-9.31, 0.68, 11.95], [-6.61, 1.01, 11.98], [-5.56, -1.49, 11.88], [-8.07, -1.58, 11.92], [-3.94, 0.64, 11.86], [-1.3, 0.87, 11.9], [-2.8, 3.09, 11.87], [-8.02, -4.63, 12.99], [-5.36, 0.02, 13.0], [-5.35, -3.09, 14.08], [-1.41, -0.64, 14.08], [-4.09, -0.9, 14.08], [-5.2, 1.54, 14.08], [-2.67, 1.54, 14.08], [-6.76, -0.64, 14.08], [-9.44, -0.9, 14.08], [-7.87, -3.09, 14.08], [-2.67, -1.54, 15.17], [-8.02, -1.54, 15.17], [-2.67, 4.63, 16.26], [-6.61, 2.19, 16.26], [-3.94, 2.45, 16.26], [-2.83, -0.0, 16.26], [-5.35, -0.0, 16.26], [-1.26, 2.19, 16.26], [-6.61, -2.19, 16.26], [-8.17, -0.0, 16.26], [-5.35, -3.09, 17.35], [-2.67, 1.54, 17.35], [-2.67, -1.54, 18.44], [-6.76, -3.73, 18.44], [-1.41, 0.64, 18.44], [-2.52, 3.09, 18.44], [-8.02, -1.54, 18.44], [-4.09, 0.9, 18.44], [-6.76, 0.64, 18.44], [-5.2, -1.54, 18.44], [-0.0, -0.0, 19.53], [-5.35, -0.0, 19.53], [-5.35, -3.09, 20.62], [-3.94, 3.73, 20.62], [-9.29, -0.64, 20.62], [-8.17, -3.09, 20.62], [-2.67, 1.54, 20.62], [-6.61, -0.9, 20.62], [-3.94, -0.64, 20.62], [-5.5, 1.54, 20.62], [-5.34, 3.08, 21.7], [-8.04, -1.54, 21.72], [-7.98, -4.6, 22.8], [-4.09, -2.16, 22.83], [-6.74, -2.39, 22.83], [-7.91, 0.02, 22.79], [-5.39, -0.02, 22.72], [-1.42, 2.43, 22.75], [-4.11, 2.11, 22.77], [-2.49, -0.04, 22.82], [-5.37, -3.1, 23.98], [-2.64, 1.53, 23.84], [-5.32, 3.09, 24.89], [-9.34, 0.62, 24.97], [-6.58, 0.87, 24.88], [-5.47, -1.56, 25.11], [-7.99, -1.58, 25.07], [-3.9, 0.57, 24.96], [-1.19, 0.97, 24.95], [-2.92, 3.08, 24.83], [-2.57, 4.45, 26.0], [-5.38, 0.03, 25.83], [-1.28, -0.46, 27.07], [-5.19, 0.78, 27.34], [-2.78, 1.49, 27.07], [-9.38, -1.25, 26.92], [-3.03, -0.5, 46.47], [-7.92, -0.24, 46.47], [-5.57, 2.43, 45.57], [-6.51, -1.2, 45.57], [-5.66, 0.5, 45.5], [-4.8, -2.1, 45.5], [-7.11, -1.35, 43.78], [-5.14, 2.88, 43.78], [-6.72, 1.11, 42.44], [-4.78, -0.87, 42.44], [-6.66, -0.71, 42.05], [-3.24, -1.82, 42.05], [-6.47, -2.56, 41.16], [-4.41, 1.71, 41.17], [-5.92, -0.31, 40.07], [-3.96, -2.26, 40.07], [-5.73, -2.15, 39.19], [-5.12, 1.29, 39.19], [-8.32, 0.66, 38.81], [-3.6, 0.29, 38.81], [-5.85, 1.18, 37.43], [-5.3, -1.56, 37.43], [-2.83, -1.04, 36.06], [-7.55, -0.68, 36.06], [-5.42, 1.77, 35.68], [-6.03, -1.66, 35.67], [-5.23, -0.07, 34.79], [-7.19, 1.89, 34.79], [-4.69, 2.18, 33.7], [-6.73, -2.07, 33.69], [-4.49, 0.3, 32.84], [-7.89, 1.45, 32.86], [-4.39, -1.51, 32.41], [-6.4, 0.41, 32.45], [-6.09, -3.36, 31.17], [-4.16, 0.98, 31.13], [-5.68, -0.94, 29.72], [-6.47, 1.88, 29.68], [-5.7, -2.85, 29.41], [-4.98, 0.75, 29.39], [-7.83, 0.3, 28.33], [-3.26, -0.19, 28.74], [-7.04, -2.82, 46.47], [-3.91, 2.08, 46.47], [-9.59, 0.12, 45.57], [-2.5, 1.12, 45.57], [-1.64, 2.82, 45.5], [-0.79, 0.22, 45.5], [-3.1, 0.97, 43.78], [-9.16, 0.56, 43.78], [-2.71, 3.42, 42.44], [-8.8, -3.18, 42.44], [-2.65, 1.61, 42.05], [-7.25, -4.14, 42.05], [-2.45, -0.24, 41.16], [-8.42, -0.61, 41.17], [-1.91, 2.01, 40.07], [-7.97, -4.58, 40.07], [-1.72, 0.17, 39.19], [-9.13, -1.03, 39.19], [-4.31, 2.98, 38.81], [-7.61, -2.02, 38.81], [-9.86, -1.13, 37.43], [-1.29, 0.75, 37.43], [-6.84, -3.35, 36.06], [-3.54, 1.64, 36.06], [-9.43, -0.54, 35.68], [-2.02, 0.65, 35.67], [-9.24, -2.39, 34.79], [-3.18, 4.2, 34.79], [-8.71, -0.15, 33.7], [-2.73, 0.22, 33.71], [-8.46, -1.94, 32.7], [-3.87, 3.77, 32.85], [-8.43, -3.76, 32.49], [-2.33, 2.83, 32.4], [-1.91, -0.74, 31.11], [-8.11, -1.48, 30.86], [-1.38, 1.54, 29.01], [-10.17, -0.31, 29.4], [-1.43, -0.44, 29.31], [-8.58, -1.36, 28.98], [-3.91, 2.37, 28.92], [-7.07, -2.34, 28.1]], "relaxed_positions_A": [[-5.33, -2.93, 7.55], [-9.3, -0.27, 7.85], [-6.59, -0.94, 7.71], [-5.95, 2.6, 7.29], [-5.38, 3.04, 8.83], [-8.06, -1.29, 8.73], [-10.66, -0.0, 9.71], [-4.15, -2.18, 9.75], [-6.78, -2.53, 9.69], [-7.77, -0.01, 9.96], [-5.39, -0.01, 9.79], [-9.33, -2.22, 9.71], [-4.11, 2.17, 9.68], [-2.52, -0.04, 9.63], [-5.38, -3.07, 10.87], [-2.65, 1.53, 10.68], [-2.63, -1.51, 11.96], [-9.31, 0.68, 11.95], [-6.61, 1.01, 11.98], [-5.56, -1.49, 11.88], [-8.07, -1.58, 11.92], [-3.94, 0.64, 11.86], [-1.3, 0.87, 11.9], [-2.8, 3.09, 11.87], [-8.02, -4.63, 12.99], [-5.36, 0.02, 13.0], [-5.35, -3.09, 14.08], [-1.41, -0.64, 14.08], [-4.09, -0.9, 14.08], [-5.2, 1.54, 14.08], [-2.67, 1.54, 14.08], [-6.76, -0.64, 14.08], [-9.44, -0.9, 14.08], [-7.87, -3.09, 14.08], [-2.67, -1.54, 15.17], [-8.02, -1.54, 15.17], [-2.67, 4.63, 16.26], [-6.61, 2.19, 16.26], [-3.94, 2.45, 16.26], [-2.83, 0.0, 16.26], [-5.35, 0.0, 16.26], [-1.26, 2.19, 16.26], [-6.61, -2.19, 16.26], [-8.17, 0.0, 16.26], [-5.35, -3.09, 17.35], [-2.67, 1.54, 17.35], [-2.67, -1.54, 18.44], [-6.76, -3.73, 18.44], [-1.41, 0.64, 18.44], [-2.52, 3.09, 18.44], [-8.02, -1.54, 18.44], [-4.09, 0.9, 18.44], [-6.76, 0.64, 18.44], [-5.2, -1.54, 18.44], [0.0, 0.0, 19.53], [-5.35, 0.0, 19.53], [-5.35, -3.09, 20.62], [-3.94, 3.73, 20.62], [-9.29, -0.64, 20.62], [-8.17, -3.09, 20.62], [-2.67, 1.54, 20.62], [-6.61, -0.9, 20.62], [-3.94, -0.64, 20.62], [-5.5, 1.54, 20.62], [-5.34, 3.08, 21.71], [-8.04, -1.54, 21.73], [-7.98, -4.6, 22.8], [-4.1, -2.16, 22.83], [-6.75, -2.4, 22.84], [-7.91, 0.02, 22.79], [-5.39, -0.03, 22.73], [-1.43, 2.44, 22.75], [-4.11, 2.1, 22.78], [-2.48, -0.05, 22.83], [-5.37, -3.1, 23.99], [-2.63, 1.53, 23.85], [-5.33, 3.07, 24.92], [-9.34, 0.62, 24.98], [-6.57, 0.87, 24.89], [-5.47, -1.55, 25.13], [-7.98, -1.58, 25.12], [-3.89, 0.57, 24.97], [-1.18, 0.98, 24.96], [-2.92, 3.08, 24.84], [-2.59, 4.46, 26.0], [-5.38, 0.04, 25.85], [-1.3, -0.47, 27.07], [-5.19, 0.82, 27.33], [-2.78, 1.49, 27.08], [-9.4, -1.23, 26.95], [-3.02, -0.51, 46.48], [-7.91, -0.25, 46.48], [-5.57, 2.43, 45.58], [-6.51, -1.2, 45.58], [-5.65, 0.5, 45.51], [-4.79, -2.1, 45.51], [-7.1, -1.35, 43.79], [-5.14, 2.87, 43.79], [-6.72, 1.1, 42.45], [-4.78, -0.87, 42.45], [-6.65, -0.71, 42.06], [-3.23, -1.83, 42.06], [-6.46, -2.56, 41.17], [-4.41, 1.71, 41.17], [-5.91, -0.31, 40.08], [-3.95, -2.27, 40.08], [-5.72, -2.15, 39.2], [-5.11, 1.28, 39.2], [-8.31, 0.66, 38.82], [-3.59, 0.29, 38.81], [-5.84, 1.18, 37.44], [-5.3, -1.57, 37.44], [-2.82, -1.04, 36.07], [-7.55, -0.68, 36.07], [-5.41, 1.77, 35.69], [-6.02, -1.67, 35.68], [-5.22, -0.07, 34.8], [-7.18, 1.88, 34.8], [-4.69, 2.19, 33.71], [-6.73, -2.06, 33.7], [-4.49, 0.31, 32.84], [-7.89, 1.45, 32.87], [-4.4, -1.5, 32.42], [-6.41, 0.4, 32.46], [-6.1, -3.35, 31.18], [-4.17, 1.0, 31.14], [-5.69, -0.94, 29.71], [-6.5, 1.89, 29.68], [-5.74, -2.84, 29.41], [-5.0, 0.77, 29.41], [-7.82, 0.31, 28.35], [-3.28, -0.18, 28.77], [-7.03, -2.83, 46.48], [-3.9, 2.07, 46.48], [-9.58, 0.11, 45.58], [-2.5, 1.11, 45.58], [-1.64, 2.81, 45.51], [-0.78, 0.22, 45.51], [-3.09, 0.96, 43.79], [-9.15, 0.55, 43.79], [-2.7, 3.42, 42.45], [-8.79, -3.19, 42.45], [-2.64, 1.61, 42.06], [-7.25, -4.14, 42.06], [-2.45, -0.25, 41.17], [-8.42, -0.61, 41.17], [-1.9, 2.01, 40.08], [-7.97, -4.59, 40.08], [-1.71, 0.17, 39.2], [-9.12, -1.04, 39.2], [-4.3, 2.97, 38.82], [-7.6, -2.03, 38.81], [-9.85, -1.14, 37.44], [-1.28, 0.75, 37.44], [-6.83, -3.36, 36.07], [-3.54, 1.64, 36.07], [-9.43, -0.55, 35.69], [-2.01, 0.65, 35.68], [-9.23, -2.39, 34.8], [-3.17, 4.2, 34.8], [-8.71, -0.14, 33.71], [-2.73, 0.23, 33.72], [-8.45, -1.93, 32.71], [-3.87, 3.77, 32.87], [-8.44, -3.75, 32.51], [-2.32, 2.84, 32.41], [-1.93, -0.73, 31.13], [-8.1, -1.48, 30.86], [-1.38, 1.55, 29.02], [-10.17, -0.27, 29.42], [-1.45, -0.42, 29.33], [-8.6, -1.33, 28.99], [-3.91, 2.38, 28.95], [-7.08, -2.33, 28.07]], "largest_force_eV_per_A": 0.021}, "notes_on_the_results": {"warnings": ["LaAlO₃'s bare levels, and so the dipole, are those of its partly filled plane, and may be far from a real surface's. So may the line-up, where the crystals hardly bond."]}, "run_times": ["structure search with the learned potential PET-MAD and D3 (174 atoms): 610 s on 16 vCPUs (AMD EPYC).", "r²SCAN+rVV10 potentials and edges of a bulk crystal in our DFT code, 2 runs (10 to 14 atoms): 9 s each on 16 vCPUs (Intel Xeon).", "HSE06 band edges of a bulk crystal in our DFT code, 2 runs (10 to 14 atoms): 6 to 10 s each on 16 vCPUs (AMD EPYC).", "r²SCAN+rVV10 relaxation of a slab in our DFT code, 3 runs (84 to 174 atoms): 73 to 573 s each on 16 vCPUs (AMD EPYC).", "r²SCAN+rVV10 single point of a slab in our DFT code, 3 runs (84 to 174 atoms): 19 to 160 s each on 16 vCPUs (AMD EPYC, Intel Xeon)."]}